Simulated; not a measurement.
{"material": "I4/mmm Bi₂O₂Se(112) on Cmcm InVO₄(010)", "family": "junctions of semiconductors and insulators", "design": {"substrate": "InVO4", "film": "Bi2O2Se", "fit": 1}, "method": "One abrupt interface between two stoichiometric slabs in vacuum, at 0 K, with the film strained to the substrate. Indices are on the axes of each space group's standard setting. Each crystal was relaxed beforehand in r²SCAN+rVV10 in VASP. The learned potential PET-MAD ranked its faces and endings, and with D3 chose the arrangement, and but for magnetic metals and some other magnets set the film's thinning and inner displacements and each slab's far face, which DFT holds as they are. r²SCAN+rVV10 in our DFT code (PAW, 480 eV, dipole correction) relaxed up to 6 Å on each side of the interface, and the same atoms of each slab alone, for up to three pairs of endings. The values are those of the pair with the highest work of separation less the cost of its two cuts, which is the potential's less what the bare slabs gain in DFT. Band edges are those of the unstrained bulk crystals in HSE06, plus any spin–orbit shift, lined up by the atoms' potentials in each slab's middle, and followed to the interface along any field there. The spin–orbit shifts of Bi₂O₂Se are HSE06's own, on that build. They're how far the whole zone's edges move, against the mean potential, when the coupling is turned on. The spin–orbit shifts of InVO₄ are from r²SCAN in VASP.", "check_against_measurements": {"summary": "The valence offsets were compared with published measurements on 103 pairs, whatever face was measured, and the conduction offsets on 40, many of them derived from measured gaps. They were 0.91 and 0.93 eV off (root mean square). Half of the valence offsets were within 0.38 eV, but 19 missed by over 1 eV, and the worst by 3.9 eV. Sorted afterwards, those with a face that is said to be made neutral by a partly filled plane, or with a warning of a field, did no better than predicting no change, and those with a gap of over 6 eV were about 1.2 eV off. The work and the dipole are unchecked. About a fifth of the library was added after this comparison: most of its magnets, ordered alloys and semimetals, every crystal of over 24 atoms, and those with Pr, Nd or a noble gas.", "properties": {"valence offset": {"bar": "missed, with a mean error in a change of 0.92 eV, against a bar of 0.35 and 1.76 for predicting no change", "least_change_taken_as_resolved": "0.95 eV"}, "conduction offset": {"bar": "missed, with a mean error in a change of 0.70 eV, against a bar of 0.35 and 1.42 for predicting no change", "least_change_taken_as_resolved": "0.95 eV"}}}, "known_limit": "Our DFT code often warns that a k-mesh, which is shifted off Γ, lacks the crystal's symmetry. For 107 bulk crystals with that warning, the HSE06 gaps were within 0.1 eV of VASP's. Its effect on the slabs is untested.", "warnings": ["Nothing tests how far the two crystals would react in time, or whether this interface could be grown. Other faces, endings or oxygen contents can give very different values."], "caution": "Some of these results are doubtful; see the notes after them.", "substrate": {"formula": "InVO4", "space_group": "Cmcm", "lattice_lengths_A": [5.751, 8.446, 6.621], "face": "(010)", "cells_in_the_ending": 1, "outer_planes_before_relaxing": "O₂, V at 0.9 Å, In₂O₂ at 2.0 Å, O₂ at 2.3 Å", "on_the_relaxed_bare_face": "each element's outermost atom lies at a depth of 0.0 Å for O, 1.1 Å for V and 2.0 Å for In", "hse06_gap_eV": 4.65, "r2scan_rvv10_gap_without_spin_orbit_coupling_eV": 3.53, "spin_orbit_coupling_included": true, "bare_ionisation_energy_eV": 9.66, "bare_electron_affinity_eV": 5.02}, "film": {"formula": "Bi2O2Se", "space_group": "I4/mmm", "lattice_lengths_A": [3.884, 3.884, 12.224], "face": "(112)", "cells_in_the_ending": 1, "outer_planes_before_relaxing": "Bi, O₂Se at 0.7 Å, Bi at 1.5 Å, Bi at 2.5 Å", "on_the_relaxed_bare_face": "each element's outermost atom lies at a depth of 0.0 Å for Bi, 0.3 Å for O and 0.4 Å for Se", "note": "The lattice lengths are the unstrained crystal's, and the bare levels the strained film's.", "hse06_gap_eV": 0.86, "r2scan_rvv10_gap_without_spin_orbit_coupling_eV": 0.85, "spin_orbit_coupling_included": true, "bare_ionisation_energy_eV": 5.33, "bare_electron_affinity_eV": 4.47}, "fit": "1 cell of Bi₂O₂Se(112) on 1 of InVO₄(010), with [1-10] along [100], in 38.1 Å² and 105 atoms; the film is strained by +4.7% and −1.2% in the plane and −1.0% along its normal", "values": {"valence_offset_eV": 2.26, "conduction_offset_eV": -1.53, "work_of_separation_J_per_m2": 1.05, "shortest_distance_across_A": 2.21, "interface_dipole_eV": -2.08, "alignment": "straddling (type I), with the lower conduction edge in Bi₂O₂Se and the higher valence edge in Bi₂O₂Se"}, "standard_errors": {}, "definitions": {"valence_offset_eV": "The film's valence edge less the substrate's.", "conduction_offset_eV": "The film's conduction edge less the substrate's.", "work_of_separation_J_per_m2": "The energy to part the interface into two relaxed slabs, with the film still strained.", "shortest_distance_across_A": "The shortest distance between an atom of the substrate and one of the film.", "interface_dipole_eV": "How far joining raises the film's levels against the substrate's, from where a common vacuum level puts them."}, "search": ["the learned potential PET-MAD, with D3's dispersion, relaxed 32 placings, and has a work of separation of 0.99 J/m² for this one", "InVO₄ ends, before relaxing and in one cell of its face, in O₂, V at 0.9 Å, In₂O₂ at 2.0 Å, O₂ at 2.3 Å", "Bi₂O₂Se ends, before relaxing and in one cell of its face, in Bi, O₂Se at 0.7 Å, Bi at 1.5 Å, Bi at 2.5 Å"], "other_endings": [], "bonding": "shortest distance across 2.21 Å (Bi–O, the film's atom first); contacts within 1.17 times their covalent radii and 0.7 Å of both atoms' shortest: Bi–O 5.3 per nm² at 2.21–2.46 Å, Se–In 2.6 per nm² at 2.63 Å", "structure": {"cell_A": [[5.751, 0.0, 0.0], [0.0, 6.621, 0.0], [0.0, 0.0, 57.6]], "symbols": "O O V O O In In O O V O O O O V O O In In O O V O O O O V O O In In O O V O O O O V O O In In O O V O O O O V O O In In O O V O O Bi O O Se Bi Bi O O Se Bi Bi O O Se Bi Bi O O Se Bi Bi O O Se Bi Bi O O Se Bi Bi O O Se Bi Bi O O Se Bi Bi O O Se Bi", "substrate_atoms": 60, "positions_from_the_learned_potential_A": [[2.88, 3.61, 7.28], [2.88, 6.29, 7.25], [2.87, 4.96, 8.16], [4.42, 4.97, 9.2], [1.31, 4.97, 9.18], [5.74, 3.35, 9.49], [5.74, 6.58, 9.49], [1.34, 1.65, 9.54], [4.4, 1.66, 9.54], [2.87, 1.66, 10.5], [2.87, 2.99, 11.48], [2.87, 0.32, 11.48], [0.0, 3.58, 11.59], [0.0, 6.35, 11.59], [0.0, 4.97, 12.5], [1.48, 4.97, 13.45], [4.28, 4.97, 13.45], [2.88, 3.31, 13.63], [2.88, 0.0, 13.63], [4.28, 1.66, 13.82], [1.48, 1.66, 13.82], [0.0, 1.66, 14.8], [0.0, 3.03, 15.74], [0.0, 0.28, 15.74], [2.88, 3.59, 15.75], [2.88, 6.34, 15.75], [2.88, 4.97, 16.7], [4.35, 4.97, 17.67], [1.4, 4.97, 17.67], [0.0, 3.31, 17.86], [0.0, 0.0, 17.86], [1.4, 1.66, 18.04], [4.35, 1.66, 18.04], [2.88, 1.66, 19.02], [2.88, 3.03, 19.97], [2.88, 0.28, 19.97], [0.0, 3.59, 19.97], [0.0, 6.34, 19.97], [0.0, 4.97, 20.92], [1.48, 4.97, 21.9], [4.28, 4.97, 21.9], [2.88, 3.31, 22.08], [2.88, 0.0, 22.08], [4.28, 1.66, 22.26], [1.48, 1.66, 22.26], [0.0, 1.71, 23.24], [0.0, 3.22, 23.96], [0.0, 0.52, 24.39], [2.88, 3.74, 24.23], [2.88, 6.46, 24.2], [2.88, 5.12, 25.15], [4.39, 5.16, 26.1], [1.38, 5.16, 26.11], [0.01, 3.53, 26.0], [0.01, 0.19, 26.62], [1.35, 1.93, 26.47], [4.42, 1.93, 26.47], [2.88, 2.14, 27.34], [2.89, 3.71, 27.88], [2.88, 1.04, 28.57], [2.9, 5.86, 50.35], [4.23, 0.93, 50.05], [1.56, 0.93, 50.05], [0.01, 4.49, 49.99], [2.89, 2.56, 49.35], [0.02, 0.4, 48.54], [1.5, 2.19, 47.64], [4.28, 2.19, 47.64], [2.89, 5.47, 47.66], [0.02, 3.8, 46.93], [2.89, 1.58, 45.88], [4.33, 3.27, 45.15], [1.45, 3.27, 45.15], [0.01, 6.58, 45.15], [2.89, 4.95, 44.4], [0.02, 2.69, 43.4], [1.45, 4.38, 42.66], [4.33, 4.38, 42.67], [2.89, 1.07, 42.67], [0.02, 6.07, 41.92], [2.89, 3.8, 40.92], [4.33, 5.49, 40.18], [1.45, 5.49, 40.19], [0.01, 2.19, 40.19], [2.89, 0.56, 39.44], [0.02, 4.91, 38.44], [1.45, 6.61, 37.7], [4.33, 6.61, 37.7], [2.89, 3.3, 37.71], [0.02, 1.67, 36.96], [2.89, 6.03, 35.96], [4.33, 1.1, 35.22], [1.45, 1.1, 35.22], [0.01, 4.41, 35.23], [2.89, 2.83, 34.38], [0.02, 0.49, 33.57], [1.42, 2.17, 32.74], [4.36, 2.17, 32.74], [2.88, 5.49, 32.75], [0.01, 3.78, 31.84], [2.89, 1.71, 30.93], [4.24, 3.3, 30.33], [1.54, 3.3, 30.33], [0.01, 6.2, 29.2], [2.89, 4.96, 29.69]], "relaxed_positions_A": [[2.88, 3.61, 7.28], [2.88, 6.29, 7.25], [2.87, 4.96, 8.16], [4.42, 4.97, 9.2], [1.31, 4.97, 9.18], [5.74, 3.35, 9.49], [5.74, 6.58, 9.49], [1.34, 1.65, 9.54], [4.4, 1.66, 9.54], [2.87, 1.66, 10.5], [2.87, 2.99, 11.48], [2.87, 0.32, 11.48], [0.0, 3.58, 11.59], [0.0, 6.35, 11.59], [0.0, 4.97, 12.5], [1.48, 4.97, 13.45], [4.28, 4.97, 13.45], [2.88, 3.31, 13.63], [2.88, 0.0, 13.63], [4.28, 1.66, 13.82], [1.48, 1.66, 13.82], [0.0, 1.66, 14.8], [0.0, 3.03, 15.74], [0.0, 0.28, 15.74], [2.88, 3.59, 15.75], [2.88, 6.34, 15.75], [2.88, 4.97, 16.7], [4.35, 4.97, 17.67], [1.4, 4.97, 17.67], [0.0, 3.31, 17.86], [0.0, 0.0, 17.86], [1.4, 1.66, 18.04], [4.35, 1.66, 18.04], [2.88, 1.66, 19.02], [2.88, 3.03, 19.97], [2.88, 0.28, 19.97], [0.0, 3.59, 19.97], [0.0, 6.34, 19.97], [0.0, 4.97, 20.92], [1.48, 4.97, 21.9], [4.28, 4.97, 21.9], [2.88, 3.31, 22.08], [2.88, 0.0, 22.08], [4.28, 1.66, 22.26], [1.48, 1.66, 22.26], [0.0, 1.71, 23.25], [0.0, 3.21, 23.98], [0.0, 0.51, 24.37], [2.88, 3.74, 24.21], [2.88, 6.46, 24.19], [2.88, 5.11, 25.14], [4.38, 5.16, 26.09], [1.38, 5.16, 26.09], [0.0, 3.53, 26.03], [0.0, 0.19, 26.62], [1.35, 1.92, 26.44], [4.4, 1.92, 26.44], [2.88, 2.12, 27.32], [2.88, 3.69, 27.87], [2.88, 1.03, 28.55], [2.89, 5.82, 50.34], [4.23, 0.89, 50.04], [1.55, 0.89, 50.05], [0.01, 4.45, 49.99], [2.89, 2.52, 49.34], [0.02, 0.36, 48.54], [1.5, 2.15, 47.64], [4.28, 2.15, 47.63], [2.89, 5.43, 47.65], [0.01, 3.76, 46.93], [2.89, 1.54, 45.88], [4.33, 3.23, 45.14], [1.45, 3.23, 45.14], [0.01, 6.54, 45.15], [2.89, 4.91, 44.39], [0.01, 2.65, 43.4], [1.45, 4.34, 42.66], [4.32, 4.34, 42.66], [2.88, 1.03, 42.67], [0.01, 6.03, 41.91], [2.89, 3.76, 40.92], [4.33, 5.45, 40.18], [1.45, 5.45, 40.18], [0.01, 2.15, 40.19], [2.89, 0.52, 39.43], [0.01, 4.87, 38.43], [1.45, 6.57, 37.7], [4.32, 6.57, 37.7], [2.88, 3.26, 37.71], [0.01, 1.63, 36.95], [2.89, 5.99, 35.95], [4.33, 1.06, 35.22], [1.45, 1.06, 35.22], [0.01, 4.37, 35.22], [2.89, 2.76, 34.39], [0.01, 0.45, 33.57], [1.41, 2.14, 32.73], [4.37, 2.14, 32.73], [2.88, 5.46, 32.74], [0.01, 3.74, 31.87], [2.89, 1.69, 30.92], [4.24, 3.27, 30.33], [1.53, 3.27, 30.33], [0.0, 6.15, 29.17], [2.89, 4.92, 29.71]], "largest_force_eV_per_A": 0.06}, "notes_on_the_results": {"warnings": ["Alone, the slab of InVO₄ has states deep in its gap, as a face that isn't fully reconstructed does. Its bare levels, the dipole and the work may therefore be far from a real surface's, and so may the line-up where the crystals hardly bond.", "The slab of Bi₂O₂Se carries a field, by which its levels are put 0.18 eV lower at the interface than in its middle. The values are less sure for that.", "The comparison with measurements had no search of the whole zone, and took every spin–orbit shift from r²SCAN, so it doesn't test how the edges of Bi₂O₂Se are found here."]}, "run_times": ["structure search with the learned potential PET-MAD and D3 (105 atoms): 223 s on 16 vCPUs (AMD EPYC).", "r²SCAN+rVV10 potentials and edges of a bulk crystal in our DFT code, 2 runs (5 to 12 atoms): 5 to 9 s each on 16 vCPUs (AMD EPYC).", "HSE06 band edges of a bulk crystal in our DFT code, 2 runs (5 to 12 atoms): 6 to 11 s each on 16 vCPUs (AMD EPYC, Intel Xeon).", "r²SCAN+rVV10 relaxation of a slab in our DFT code, 3 runs (45 to 105 atoms): 63 to 472 s each on 16 vCPUs (AMD EPYC).", "r²SCAN+rVV10 single point of a slab in our DFT code, 3 runs (45 to 105 atoms): 23 to 110 s each on 16 vCPUs (AMD EPYC).", "HSE06 band edges of InVO₄, at listed points and over the zone, in our DFT code (12 atoms): 16 s on 16 vCPUs (AMD EPYC).", "HSE06 band edges of Bi₂O₂Se, at listed points and over the zone, in our DFT code (5 atoms): 14 s on 16 vCPUs (AMD EPYC).", "HSE06 band edges of Bi₂O₂Se over the zone, without and with spin–orbit coupling, each started from r²SCAN, in our DFT code (5 atoms): 34 s on 16 vCPUs (Intel Xeon)."]}